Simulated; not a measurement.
{"series": "Ordered monolayers: R = pentafluorophenyl; bare wurtzite ZnO(10-10); 2.98 molecules per nm²", "what_changes": "the head", "about": "These values are gathered from the members' own records, and the series may have further members that aren't given here. A pair of members is compared in the methods that have both. The methods disagree on it if two put it in opposite orders, each by more than any stated margin, and it's otherwise too close to tell if one is within that margin. Signs are counted likewise. A percentage is null where the mean size is within the margin. Agreement between methods doesn't show that they're right.", "quantities": [{"quantity": "the energy of the equation, per molecule, in eV", "methods_and_checks": ["Plane-wave PAW DFT in VASP 6.6.1, at 0 K with no vibrations. rev-vdW-DF2 relaxed the structures, and r²SCAN+rVV10, optB88-vdW and BEEF-vdW are single points on those. These calculations missed our marks against measured monolayers, as their changes of work function are off by 69 to 87%, mostly too negative, and their energies are unchecked. A second, harder search of 55 random layers found a packing over 0.1 eV lower for 3 of them, by up to 0.3 eV (16%). It moved their changes of work function, which depend strongly on the packing, by about 0.14 eV (12%) on average, and by up to 1.6 eV."], "members": [{"member": "R–COOH → RCOO* + H*", "rev-vdW-DF2": -2.73, "r²SCAN+rVV10": -3.07, "optB88-vdW": -3.06, "BEEF-vdW": -2.6}, {"member": "R–PO(OH)₂ → RPO₃H* + H*", "rev-vdW-DF2": -3.56, "r²SCAN+rVV10": -3.89, "optB88-vdW": -3.86, "BEEF-vdW": -3.27}, {"member": "R–SH → RS* + H*", "rev-vdW-DF2": -2.25, "r²SCAN+rVV10": -2.53, "optB88-vdW": -2.49, "BEEF-vdW": -2.09}], "agreement": {"margin": 0.1, "all methods": {"on_each_member's_sign": {"agree": 3, "disagree": 0}, "on_each_pair's_order": {"agree": 3, "disagree": 0}}, "r²SCAN+rVV10 against rev-vdW-DF2": {"on_each_member's_sign": {"agree": 3, "disagree": 0}, "on_each_pair's_order": {"agree": 3, "disagree": 0}, "mean_difference": -0.317, "mean_absolute_difference_as_percent_of_the_mean_size": 11.1, "mean_absolute_difference_in_changes_between_members_as_percent_of_their_mean_size": 4.6}, "optB88-vdW against rev-vdW-DF2": {"on_each_member's_sign": {"agree": 3, "disagree": 0}, "on_each_pair's_order": {"agree": 3, "disagree": 0}, "mean_difference": -0.29, "mean_absolute_difference_as_percent_of_the_mean_size": 10.2, "mean_absolute_difference_in_changes_between_members_as_percent_of_their_mean_size": 6.9}, "BEEF-vdW against rev-vdW-DF2": {"on_each_member's_sign": {"agree": 3, "disagree": 0}, "on_each_pair's_order": {"agree": 3, "disagree": 0}, "mean_difference": 0.193, "mean_absolute_difference_as_percent_of_the_mean_size": 6.8, "mean_absolute_difference_in_changes_between_members_as_percent_of_their_mean_size": 12.2}}}, {"quantity": "the change of work function, in eV", "methods_and_checks": ["Plane-wave PAW DFT in VASP 6.6.1, at 0 K with no vibrations. rev-vdW-DF2 relaxed the structures, and r²SCAN+rVV10, optB88-vdW and BEEF-vdW are single points on those. These calculations missed our marks against measured monolayers, as their changes of work function are off by 69 to 87%, mostly too negative, and their energies are unchecked. A second, harder search of 55 random layers found a packing over 0.1 eV lower for 3 of them, by up to 0.3 eV (16%). It moved their changes of work function, which depend strongly on the packing, by about 0.14 eV (12%) on average, and by up to 1.6 eV."], "members": [{"member": "R–COOH → RCOO* + H*", "rev-vdW-DF2": 0.06, "r²SCAN+rVV10": 0.1, "optB88-vdW": 0.07, "BEEF-vdW": 0.17}, {"member": "R–PO(OH)₂ → RPO₃H* + H*", "rev-vdW-DF2": 0.92, "r²SCAN+rVV10": 0.99, "optB88-vdW": 0.94, "BEEF-vdW": 1.06}, {"member": "R–SH → RS* + H*", "rev-vdW-DF2": 0.26, "r²SCAN+rVV10": 0.3, "optB88-vdW": 0.28, "BEEF-vdW": 0.38}], "agreement": {"margin": 0.3, "all methods": {"on_each_member's_sign": {"agree": 1, "disagree": 0, "too_close_to_tell": 2}, "on_each_pair's_order": {"agree": 2, "disagree": 0, "too_close_to_tell": 1}}, "r²SCAN+rVV10 against rev-vdW-DF2": {"on_each_member's_sign": {"agree": 1, "disagree": 0, "too_close_to_tell": 2}, "on_each_pair's_order": {"agree": 2, "disagree": 0, "too_close_to_tell": 1}, "mean_difference": 0.05, "mean_absolute_difference_as_percent_of_the_mean_size": 12.1, "mean_absolute_difference_in_changes_between_members_as_percent_of_their_mean_size": 3.5}, "optB88-vdW against rev-vdW-DF2": {"on_each_member's_sign": {"agree": 1, "disagree": 0, "too_close_to_tell": 2}, "on_each_pair's_order": {"agree": 2, "disagree": 0, "too_close_to_tell": 1}, "mean_difference": 0.0167, "mean_absolute_difference_as_percent_of_the_mean_size": 4.0, "mean_absolute_difference_in_changes_between_members_as_percent_of_their_mean_size": 1.2}, "BEEF-vdW against rev-vdW-DF2": {"on_each_member's_sign": {"agree": 1, "disagree": 0, "too_close_to_tell": 2}, "on_each_pair's_order": {"agree": 2, "disagree": 0, "too_close_to_tell": 1}, "mean_difference": 0.123, "mean_absolute_difference_as_percent_of_the_mean_size": 29.8, "mean_absolute_difference_in_changes_between_members_as_percent_of_their_mean_size": 3.5}}}]}